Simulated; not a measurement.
{"material": "P6₃/mmc LiO(0001) on I-42d ZnSnP₂(101)", "family": "junctions of semiconductors and insulators", "design": {"substrate": "ZnSnP2", "film": "LiO", "fit": 1}, "method": "One abrupt interface between two stoichiometric slabs in vacuum, at 0 K, with the film strained to the substrate. Indices are on the axes of each space group's standard setting. Each crystal was relaxed beforehand in r²SCAN+rVV10 in VASP. The learned potential PET-MAD ranked its faces and endings, and with D3 chose the arrangement, and but for magnetic metals and some other magnets set the film's thinning and inner displacements and each slab's far face, which DFT holds as they are. r²SCAN+rVV10 in our DFT code (PAW, 480 eV, dipole correction) relaxed up to 6 Å on each side of the interface, and the same atoms of each slab alone, for up to three pairs of endings. The values are those of the pair with the highest work of separation less the cost of its two cuts, which is the potential's less what the bare slabs gain in DFT. Band edges are those of the unstrained bulk crystals in HSE06, plus any spin–orbit shift from r²SCAN in VASP, lined up by the atoms' potentials in each slab's middle, and followed to the interface along any field there.", "check_against_measurements": {"summary": "The valence offsets were compared with published measurements on 103 pairs, whatever face was measured, and the conduction offsets on 40, many of them derived from measured gaps. They were 0.91 and 0.93 eV off (root mean square). Half of the valence offsets were within 0.38 eV, but 19 missed by over 1 eV, and the worst by 3.9 eV. Sorted afterwards, those with a face that is said to be made neutral by a partly filled plane, or with a warning of a field, did no better than predicting no change, and those with a gap of over 6 eV were about 1.2 eV off. The work and the dipole are unchecked. About a fifth of the library was added after this comparison: most of its magnets, ordered alloys and semimetals, every crystal of over 24 atoms, and those with Pr, Nd or a noble gas.", "properties": {"valence offset": {"bar": "missed, with a mean error in a change of 0.92 eV, against a bar of 0.35 and 1.76 for predicting no change", "least_change_taken_as_resolved": "0.95 eV"}, "conduction offset": {"bar": "missed, with a mean error in a change of 0.70 eV, against a bar of 0.35 and 1.42 for predicting no change", "least_change_taken_as_resolved": "0.95 eV"}}}, "known_limit": "Our DFT code often warns that a k-mesh, which is shifted off Γ, lacks the crystal's symmetry. For 107 bulk crystals with that warning, the HSE06 gaps were within 0.1 eV of VASP's. Its effect on the slabs is untested.", "warnings": ["Nothing tests how far the two crystals would react in time, or whether this interface could be grown. Other faces, endings or oxygen contents can give very different values."], "caution": "Some of these results are doubtful; see the notes after them.", "substrate": {"formula": "ZnSnP2", "space_group": "I-42d", "lattice_lengths_A": [5.631, 5.631, 11.285], "face": "(101)", "cells_in_the_ending": 2, "outer_planes_before_relaxing": "Zn, P at 0.6 Å, Zn at 1.3 Å, P₂ at 1.8 Å", "on_the_relaxed_bare_face": "each element's outermost atom lies at a depth of 0.0 Å for P, 0.5 Å for Zn and 2.0 Å for Sn", "hse06_gap_eV": 1.72, "r2scan_rvv10_gap_without_spin_orbit_coupling_eV": 1.29, "spin_orbit_coupling_included": true, "bare_ionisation_energy_eV": 5.51, "bare_electron_affinity_eV": 3.79}, "film": {"formula": "LiO", "space_group": "P6_3/mmc", "lattice_lengths_A": [3.1, 3.1, 7.562], "face": "(0001)", "cells_in_the_ending": 2, "outer_planes_before_relaxing": "Li, O₂ at 1.1 Å, Li₂ at 1.9 Å, O₂ at 2.7 Å", "on_the_relaxed_bare_face": "each element's outermost atom lies at a depth of 0.0 Å for Li and 0.5 Å for O", "note": "The lattice lengths are the unstrained crystal's, and the bare levels the strained film's.", "hse06_gap_eV": 4.36, "r2scan_rvv10_gap_without_spin_orbit_coupling_eV": 2.72, "spin_orbit_coupling_included": false, "bare_ionisation_energy_eV": 4.6, "bare_electron_affinity_eV": 0.24}, "fit": "8 cells of LiO(0001) on 2 of ZnSnP₂(101), with [01-10] along [010], in 71.0 Å² and 240 atoms; the film is strained by +4.9% and +1.7% in the plane and −0.2% along its normal", "values": {"valence_offset_eV": -0.16, "conduction_offset_eV": 2.49, "work_of_separation_J_per_m2": 0.98, "shortest_distance_across_A": 1.56, "interface_dipole_eV": -1.06, "alignment": "straddling (type I), with the lower conduction edge in ZnSnP₂ and the higher valence edge in ZnSnP₂"}, "standard_errors": {}, "definitions": {"valence_offset_eV": "The film's valence edge less the substrate's.", "conduction_offset_eV": "The film's conduction edge less the substrate's.", "work_of_separation_J_per_m2": "The energy to part the interface into two relaxed slabs, with the film still strained.", "shortest_distance_across_A": "The shortest distance between an atom of the substrate and one of the film.", "interface_dipole_eV": "How far joining raises the film's levels against the substrate's, from where a common vacuum level puts them."}, "search": ["the learned potential PET-MAD, with D3's dispersion, relaxed 32 placings of 2 pairs of endings, and has a work of separation of 1.08 J/m² for this one", "ZnSnP₂(101) is made neutral by a partly filled outer plane, and ends, before relaxing and in 2 cells of its face, in Zn, P at 0.6 Å, Zn at 1.3 Å, P₂ at 1.8 Å", "LiO(0001) is made neutral by a partly filled outer plane, and ends, before relaxing and in 2 cells of its face, in Li, O₂ at 1.1 Å, Li₂ at 1.9 Å, O₂ at 2.7 Å"], "other_endings": ["in the same DFT with ZnSnP₂ ending in P, Zn₂ at 0.6 Å, P₂ at 1.1 Å, Sn₂ at 1.9 Å, which ranks 0.22 J/m² behind: valence offset −0.85 eV, conduction offset +1.79 eV, dipole −1.48 eV and work of separation 0.85 J/m², with a bare ionisation energy of 5.23 eV for ZnSnP₂ and O–P nearest across (its joined cell's furthest atom, of O, moved 1.17 Å; less sure, for next to no gap in the joined cell and the start of a reaction or of mixing)"], "bonding": "shortest distance across 1.56 Å (O–P, the film's atom first); contacts within 1.17 times their covalent radii and 0.7 Å of both atoms' shortest: O–P 1.4 per nm² at 1.56 Å, O–Zn 2.8 per nm² at 2.00–2.03 Å, Li–P 1.4 per nm² at 2.54 Å, Li–Zn 1.4 per nm² at 2.66 Å", "structure": {"cell_A": [[5.631, 0.0, 0.0], [0.0, 12.612, 0.0], [0.0, 0.0, 57.6]], "symbols": "Zn P Zn P P Sn Sn P P Sn Sn P P Zn Zn P P Zn Zn P P Sn Sn P P Sn Sn P P Zn Zn P P Zn Zn P P Sn Sn P P Sn Sn P P Zn Zn P P Zn Zn P P Sn Sn P P Sn Sn P P Zn Zn P P Zn Zn P P Sn Sn P P Sn Sn P P Zn P Zn Li O O Li Li O O Li Li O O Li Li O O Li Li O O Li Li O O Li Li O O Li Li O O Li Li O O Li Li O O Li Li O O Li Li O O Li Li O O Li Li O O Li Li O O Li Li O O Li Li O O Li Li O O Li Li O O Li Li O O Li Li O O Li Li O O Li Li O O Li Li O O Li Li O O Li Li O O Li Li O O Li Li O O Li Li O O Li Li O O Li Li O O Li Li O O Li Li O O Li Li O O Li Li O O Li Li O O Li Li O O Li Li O O Li Li O O Li Li O O Li", "substrate_atoms": 80, "positions_from_the_learned_potential_A": [[0.04, 0.63, 7.13], [1.63, 2.1, 6.65], [0.43, 3.7, 7.86], [4.13, 11.84, 7.96], [1.54, 5.77, 7.91], [2.81, 1.27, 8.7], [0.31, 7.52, 9.14], [1.61, 9.58, 9.17], [4.36, 3.16, 9.37], [5.62, 11.35, 9.96], [2.85, 5.06, 9.96], [1.41, 0.69, 10.73], [4.16, 7.05, 10.77], [0.03, 2.53, 11.26], [2.76, 8.94, 11.2], [4.1, 10.76, 11.88], [1.3, 4.45, 11.87], [2.82, 0.03, 12.51], [0.0, 6.34, 12.51], [4.22, 1.87, 13.03], [1.41, 8.17, 13.03], [2.82, 3.81, 13.77], [0.0, 10.12, 13.77], [1.53, 12.01, 14.4], [4.35, 5.7, 14.4], [0.0, 1.29, 15.03], [2.82, 7.59, 15.03], [1.41, 3.23, 15.77], [4.22, 9.54, 15.77], [0.0, 5.07, 16.29], [2.82, 11.38, 16.29], [4.1, 0.65, 16.92], [1.28, 6.96, 16.92], [2.82, 2.55, 17.54], [0.0, 8.85, 17.54], [4.22, 4.38, 18.06], [1.41, 10.69, 18.06], [2.82, 6.33, 18.8], [0.0, 0.02, 18.8], [1.53, 1.91, 19.43], [4.35, 8.22, 19.43], [0.0, 3.8, 20.06], [2.82, 10.11, 20.06], [1.41, 5.75, 20.8], [4.22, 12.05, 20.8], [0.0, 7.58, 21.32], [2.82, 1.28, 21.32], [4.1, 3.17, 21.95], [1.28, 9.47, 21.95], [2.82, 5.06, 22.58], [0.0, 11.37, 22.58], [4.22, 6.9, 23.1], [1.41, 0.59, 23.1], [2.82, 8.84, 23.84], [0.0, 2.54, 23.84], [1.53, 4.43, 24.47], [4.35, 10.73, 24.47], [0.0, 6.32, 25.1], [2.82, 0.01, 25.1], [1.41, 8.26, 25.84], [4.22, 1.96, 25.84], [0.04, 10.13, 26.34], [2.79, 3.77, 26.37], [4.09, 5.66, 26.96], [1.29, 12.01, 27.0], [2.83, 7.56, 27.6], [5.6, 1.28, 27.71], [4.19, 9.46, 28.04], [1.48, 3.05, 28.17], [2.91, 11.5, 28.88], [5.58, 4.88, 28.86], [1.42, 6.89, 29.4], [4.44, 0.66, 29.68], [0.03, 8.93, 29.97], [2.67, 2.37, 30.39], [1.41, 10.87, 30.8], [4.33, 4.27, 30.94], [3.11, 6.19, 30.8], [4.07, 8.07, 31.77], [2.9, 9.98, 32.39], [3.12, 12.56, 50.95], [1.39, 3.1, 50.27], [4.05, 1.52, 50.45], [2.1, 1.52, 49.49], [5.19, 12.56, 49.81], [1.29, 3.1, 48.75], [4.03, 1.52, 48.92], [3.2, 12.56, 47.76], [0.34, 1.52, 47.72], [2.28, 1.52, 46.63], [5.09, 12.56, 46.63], [1.33, 3.1, 45.86], [4.15, 1.52, 45.86], [2.28, 1.53, 45.09], [5.09, 12.56, 45.09], [3.2, 12.56, 43.97], [0.38, 1.52, 43.97], [1.3, 3.1, 42.86], [4.12, 1.53, 42.86], [2.25, 1.52, 42.09], [5.07, 12.56, 42.09], [1.3, 3.1, 41.32], [4.12, 1.52, 41.32], [3.2, 12.56, 40.2], [0.38, 1.52, 40.2], [2.28, 1.52, 39.09], [5.09, 12.56, 39.09], [1.33, 3.1, 38.32], [4.15, 1.52, 38.32], [2.29, 1.53, 37.57], [5.09, 12.56, 37.56], [3.13, 0.05, 36.48], [0.36, 1.54, 36.38], [1.26, 3.07, 35.26], [4.11, 1.51, 35.38], [2.35, 1.55, 34.29], [4.92, 12.54, 34.6], [1.22, 3.07, 33.74], [4.19, 1.49, 33.86], [0.28, 1.53, 32.95], [3.12, 3.1, 50.95], [1.39, 6.25, 50.27], [4.05, 4.67, 50.45], [2.1, 4.68, 49.49], [5.19, 3.1, 49.81], [1.29, 6.25, 48.75], [4.03, 4.68, 48.92], [3.2, 3.1, 47.76], [0.34, 4.68, 47.72], [2.28, 4.68, 46.63], [5.09, 3.1, 46.63], [1.33, 6.25, 45.86], [4.15, 4.68, 45.86], [2.28, 4.68, 45.09], [5.09, 3.1, 45.09], [3.2, 3.1, 43.97], [0.38, 4.68, 43.97], [1.3, 6.26, 42.86], [4.12, 4.68, 42.86], [2.25, 4.68, 42.09], [5.07, 3.1, 42.09], [1.3, 6.25, 41.32], [4.12, 4.68, 41.32], [3.2, 3.1, 40.2], [0.38, 4.68, 40.2], [2.28, 4.68, 39.09], [5.09, 3.1, 39.09], [1.33, 6.25, 38.32], [4.15, 4.68, 38.32], [2.31, 4.67, 37.57], [5.1, 3.08, 37.57], [3.16, 3.12, 36.42], [0.36, 4.71, 36.28], [1.1, 6.24, 35.16], [4.12, 4.64, 35.45], [2.47, 4.57, 34.34], [4.97, 3.09, 34.57], [1.61, 6.15, 33.73], [4.3, 4.71, 33.95], [0.36, 4.74, 33.08], [3.12, 6.25, 50.95], [1.39, 9.41, 50.27], [4.05, 7.83, 50.45], [2.1, 7.83, 49.49], [5.19, 6.25, 49.81], [1.29, 9.41, 48.75], [4.03, 7.83, 48.92], [3.2, 6.25, 47.76], [0.34, 7.83, 47.72], [2.28, 7.83, 46.63], [5.09, 6.25, 46.63], [1.33, 9.41, 45.86], [4.15, 7.83, 45.86], [2.28, 7.83, 45.09], [5.09, 6.25, 45.09], [3.2, 6.25, 43.97], [0.38, 7.83, 43.97], [1.3, 9.41, 42.86], [4.12, 7.83, 42.86], [2.25, 7.83, 42.09], [5.07, 6.25, 42.09], [1.3, 9.41, 41.32], [4.12, 7.83, 41.32], [3.2, 6.25, 40.2], [0.38, 7.83, 40.2], [2.28, 7.83, 39.09], [5.09, 6.25, 39.09], [1.33, 9.41, 38.32], [4.15, 7.83, 38.32], [2.3, 7.83, 37.58], [5.12, 6.23, 37.58], [3.36, 6.3, 36.48], [0.05, 7.77, 36.39], [1.25, 9.42, 35.21], [4.01, 7.82, 35.46], [2.29, 7.72, 34.88], [4.79, 6.48, 34.45], [1.36, 9.5, 33.69], [5.03, 7.63, 32.91], [1.19, 7.7, 32.8], [3.12, 9.4, 50.95], [1.39, 12.56, 50.27], [4.05, 10.98, 50.45], [2.1, 10.98, 49.49], [5.19, 9.4, 49.81], [1.29, 12.56, 48.75], [4.03, 10.98, 48.92], [3.2, 9.41, 47.76], [0.34, 10.98, 47.72], [2.28, 10.98, 46.63], [5.09, 9.41, 46.63], [1.33, 12.56, 45.86], [4.15, 10.98, 45.86], [2.28, 10.98, 45.09], [5.09, 9.41, 45.09], [3.2, 9.41, 43.97], [0.38, 10.98, 43.97], [1.3, 12.56, 42.86], [4.12, 10.99, 42.86], [2.25, 10.98, 42.09], [5.07, 9.41, 42.09], [1.3, 12.56, 41.32], [4.12, 10.98, 41.32], [3.2, 9.41, 40.2], [0.38, 10.98, 40.2], [2.28, 10.98, 39.09], [5.09, 9.41, 39.09], [1.33, 12.56, 38.32], [4.15, 10.98, 38.32], [2.29, 11.01, 37.56], [5.11, 9.43, 37.57], [3.32, 9.25, 36.43], [0.3, 10.93, 36.4], [1.17, 12.55, 35.35], [4.03, 10.95, 35.21], [2.2, 11.06, 34.7], [4.94, 9.03, 34.43], [1.18, 12.56, 33.83], [4.22, 10.78, 33.71], [0.34, 11.04, 33.02]], "relaxed_positions_A": [[0.04, 0.63, 7.13], [1.63, 2.1, 6.65], [0.43, 3.7, 7.86], [4.13, 11.84, 7.96], [1.54, 5.77, 7.91], [2.81, 1.27, 8.7], [0.31, 7.52, 9.14], [1.61, 9.58, 9.17], [4.36, 3.16, 9.37], [5.62, 11.35, 9.96], [2.85, 5.06, 9.96], [1.41, 0.69, 10.73], [4.16, 7.05, 10.77], [0.03, 2.53, 11.26], [2.76, 8.94, 11.2], [4.1, 10.76, 11.88], [1.3, 4.45, 11.87], [2.82, 0.03, 12.51], [0.0, 6.34, 12.51], [4.22, 1.87, 13.03], [1.41, 8.17, 13.03], [2.82, 3.81, 13.77], [0.0, 10.12, 13.77], [1.53, 12.01, 14.4], [4.35, 5.7, 14.4], [0.0, 1.29, 15.03], [2.82, 7.59, 15.03], [1.41, 3.23, 15.77], [4.22, 9.54, 15.77], [0.0, 5.07, 16.29], [2.82, 11.38, 16.29], [4.1, 0.65, 16.92], [1.28, 6.96, 16.92], [2.82, 2.55, 17.54], [0.0, 8.85, 17.54], [4.22, 4.38, 18.06], [1.41, 10.69, 18.06], [2.82, 6.33, 18.8], [0.0, 0.02, 18.8], [1.53, 1.91, 19.43], [4.35, 8.22, 19.43], [0.0, 3.8, 20.06], [2.82, 10.11, 20.06], [1.41, 5.75, 20.8], [4.22, 12.05, 20.8], [0.0, 7.58, 21.32], [2.82, 1.28, 21.32], [4.1, 3.17, 21.95], [1.28, 9.47, 21.95], [2.82, 5.06, 22.58], [0.0, 11.37, 22.58], [4.22, 6.9, 23.1], [1.41, 0.59, 23.1], [2.82, 8.84, 23.84], [0.0, 2.54, 23.84], [1.53, 4.43, 24.47], [4.35, 10.73, 24.47], [0.0, 6.32, 25.1], [2.82, 0.01, 25.1], [1.41, 8.26, 25.84], [4.22, 1.96, 25.84], [0.02, 10.11, 26.35], [2.82, 3.79, 26.34], [4.08, 5.67, 26.98], [1.3, 11.99, 27.02], [2.83, 7.59, 27.61], [5.58, 1.2, 27.67], [4.22, 9.44, 28.08], [1.36, 3.08, 28.11], [2.85, 11.39, 28.92], [5.6, 5.04, 28.88], [1.46, 6.95, 29.45], [4.47, 0.54, 29.73], [-0.01, 8.93, 30.09], [3.14, 2.59, 29.77], [1.46, 10.82, 30.91], [4.37, 4.33, 31.0], [3.09, 6.25, 30.9], [4.13, 8.02, 31.93], [2.96, 9.93, 32.59], [3.19, 12.58, 51.11], [1.46, 3.13, 50.44], [4.11, 1.55, 50.61], [2.17, 1.55, 49.66], [5.26, 12.59, 49.98], [1.36, 3.13, 48.92], [4.1, 1.55, 49.09], [3.27, 12.59, 47.92], [0.41, 1.55, 47.88], [2.35, 1.55, 46.8], [5.16, 12.59, 46.8], [1.4, 3.13, 46.03], [4.22, 1.55, 46.03], [2.35, 1.55, 45.26], [5.16, 12.59, 45.26], [3.27, 12.59, 44.14], [0.45, 1.55, 44.14], [1.37, 3.13, 43.03], [4.19, 1.55, 43.03], [2.32, 1.55, 42.26], [5.13, 12.59, 42.26], [1.37, 3.13, 41.48], [4.19, 1.55, 41.48], [3.27, 12.59, 40.37], [0.45, 1.55, 40.37], [2.35, 1.55, 39.25], [5.16, 12.59, 39.25], [1.4, 3.13, 38.48], [4.22, 1.55, 38.48], [2.34, 1.56, 37.73], [5.15, 12.58, 37.72], [3.21, 0.08, 36.68], [0.44, 1.57, 36.58], [1.35, 3.1, 35.37], [4.18, 1.53, 35.54], [2.42, 1.57, 34.51], [4.98, 12.57, 34.8], [1.3, 3.12, 33.84], [4.24, 1.51, 34.02], [0.34, 1.56, 33.22], [3.19, 3.13, 51.11], [1.46, 6.28, 50.44], [4.11, 4.7, 50.61], [2.17, 4.7, 49.66], [5.26, 3.13, 49.98], [1.36, 6.28, 48.92], [4.1, 4.7, 49.09], [3.27, 3.13, 47.92], [0.41, 4.7, 47.88], [2.35, 4.7, 46.8], [5.16, 3.13, 46.8], [1.4, 6.28, 46.03], [4.22, 4.7, 46.03], [2.35, 4.71, 45.26], [5.16, 3.13, 45.26], [3.27, 3.13, 44.14], [0.45, 4.71, 44.14], [1.37, 6.28, 43.03], [4.19, 4.71, 43.03], [2.32, 4.7, 42.26], [5.13, 3.13, 42.26], [1.37, 6.28, 41.48], [4.19, 4.7, 41.48], [3.27, 3.13, 40.37], [0.45, 4.71, 40.37], [2.35, 4.7, 39.25], [5.16, 3.13, 39.25], [1.4, 6.28, 38.48], [4.22, 4.7, 38.48], [2.38, 4.7, 37.72], [5.16, 3.11, 37.73], [3.27, 3.15, 36.62], [0.46, 4.74, 36.48], [1.05, 6.26, 35.12], [4.22, 4.68, 35.54], [2.62, 4.5, 34.46], [5.05, 3.1, 34.75], [1.96, 6.22, 33.9], [4.39, 4.67, 34.03], [0.56, 4.95, 33.57], [3.19, 6.28, 51.11], [1.46, 9.43, 50.44], [4.11, 7.86, 50.61], [2.17, 7.86, 49.66], [5.26, 6.28, 49.98], [1.36, 9.43, 48.92], [4.1, 7.86, 49.09], [3.27, 6.28, 47.92], [0.41, 7.86, 47.88], [2.35, 7.86, 46.8], [5.16, 6.28, 46.8], [1.4, 9.43, 46.03], [4.22, 7.86, 46.03], [2.35, 7.86, 45.26], [5.16, 6.28, 45.26], [3.27, 6.28, 44.14], [0.45, 7.86, 44.14], [1.37, 9.44, 43.03], [4.19, 7.86, 43.03], [2.32, 7.86, 42.26], [5.13, 6.28, 42.26], [1.37, 9.43, 41.48], [4.19, 7.86, 41.48], [3.27, 6.28, 40.37], [0.45, 7.86, 40.37], [2.35, 7.86, 39.25], [5.16, 6.28, 39.25], [1.4, 9.43, 38.48], [4.22, 7.86, 38.48], [2.37, 7.86, 37.73], [5.18, 6.26, 37.73], [3.46, 6.32, 36.69], [0.1, 7.8, 36.56], [1.3, 9.44, 35.31], [4.06, 7.87, 35.61], [2.32, 7.73, 35.12], [4.66, 6.48, 34.57], [1.37, 9.52, 33.79], [5.15, 7.45, 32.96], [1.27, 7.7, 33.06], [3.19, 9.43, 51.11], [1.46, 12.59, 50.44], [4.11, 11.01, 50.61], [2.17, 11.01, 49.66], [5.26, 9.43, 49.98], [1.36, 12.59, 48.92], [4.1, 11.01, 49.09], [3.27, 9.43, 47.92], [0.41, 11.01, 47.88], [2.35, 11.01, 46.8], [5.16, 9.43, 46.8], [1.4, 12.59, 46.03], [4.22, 11.01, 46.03], [2.35, 11.01, 45.26], [5.16, 9.44, 45.26], [3.27, 9.43, 44.14], [0.45, 11.01, 44.14], [1.37, 12.59, 43.03], [4.19, 11.01, 43.03], [2.32, 11.01, 42.26], [5.13, 9.43, 42.26], [1.37, 12.59, 41.48], [4.19, 11.01, 41.48], [3.27, 9.43, 40.37], [0.45, 11.01, 40.37], [2.35, 11.01, 39.25], [5.16, 9.43, 39.25], [1.4, 12.59, 38.48], [4.22, 11.01, 38.48], [2.35, 11.03, 37.71], [5.18, 9.45, 37.73], [3.4, 9.31, 36.62], [0.38, 10.98, 36.61], [1.23, 12.58, 35.49], [4.09, 10.97, 35.34], [2.26, 11.11, 34.87], [5.02, 9.09, 34.61], [1.24, 12.6, 33.97], [4.26, 10.8, 33.84], [0.39, 11.08, 33.21]], "largest_force_eV_per_A": 0.032}, "notes_on_the_results": {"warnings": ["ZnSnP₂'s bare levels, and so the dipole, are those of its partly filled plane, and may be far from a real surface's. So may the line-up, where the crystals hardly bond.", "In the slab of LiO, the elements' potentials have shifted from the bulk's by amounts that differ by 0.25 eV, and their mean places its edges.", "LiO's bare levels, and so the dipole, are those of its partly filled plane, and may be far from a real surface's. So may the line-up, where the crystals hardly bond.", "The joined cell has rearranged, moving an atom of O in LiO by 1.4 Å, and another search could end elsewhere.", "The crystals have begun to react or mix, and the values include that. These atoms have lost at least half of their shortest bonds to their own crystal, and are bonded to the other: 1 O of LiO (from O to P)."]}, "run_times": ["structure search with the learned potential PET-MAD and D3 (240 atoms): 899 s on 16 vCPUs (AMD EPYC).", "r²SCAN+rVV10 potentials and edges of a bulk crystal in our DFT code, 2 runs (8 atoms): 4 to 7 s each on 16 vCPUs (AMD EPYC).", "HSE06 band edges of a bulk crystal in our DFT code, 2 runs (8 atoms): 3 to 9 s each on 16 vCPUs (AMD EPYC).", "r²SCAN+rVV10 relaxation of a slab in our DFT code, 6 runs (80 to 240 atoms): 138 to 3,916 s each on 16 vCPUs (AMD EPYC, Intel Xeon).", "r²SCAN+rVV10 single point of a slab in our DFT code, 5 runs (80 to 240 atoms): 40 to 439 s each on 16 vCPUs (AMD EPYC, Intel Xeon)."]}